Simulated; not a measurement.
{"property": "wetting of a surface by a metal: the energies of its first pseudomorphic layers", "metal": "Nb", "substrate": "W(110)", "series": ["Whole layers on W(110), by the metal", "Whole layers of Nb, by the substrate"], "slab": "The slab was cut from the bulk crystal, and its lowest 2 atoms are held. Its cell has 8 atoms.", "method": "Plane-wave PAW DFT, with a dipole correction, a 17×15 k-mesh and 0.15 eV of Gaussian smearing, from which the energies are extrapolated to none. r²SCAN+rVV10 (cutoff 450 eV) chose the structures. PBEsol (420 eV), rev-vdW-DF2 (420 eV) and RPBE (420 eV) relaxed those again wherever they give a value, with no wider search. Each of these has its own lattice constant. In the DFT code each final energy had a search for lower electronic states with collinear spins, which doesn't try every magnetic order. There is no spin–orbit, zero-point or thermal term, and no vibrations were calculated. The free atom is in each method's lowest state, which needn't be the real atom's.", "search": "Each layer has one atom in the face's smallest cell. It was relaxed from each deep hollow of the best stack so far. Each method then relaxed the best again from a shifted start with no symmetry, while the other places may be saddles. The buried layer began as the first, with its atom and the substrate's top one swapped. The face's smallest cell allows nothing with a longer period, such as a slightly denser or looser layer, a dislocation, a ripple, or an alloy or antiferromagnetic order within a layer, any of which could lie lower. The clean face is unreconstructed too, which favours wetting where the real one reconstructs.", "definitions": "A layer's energy is the best stack's with it less the best without it, for each atom, over the unstrained bulk metal. If the first is negative, a whole layer is lower than large islands on this bare surface, so the metal wets it in equilibrium. If it's positive, this pseudomorphic layer alone doesn't wet.", "known_errors": "This method missed our own mark against measurements. In r²SCAN+rVV10 the first layer's sign gave the observed growth in 29 of 35 pairs, and wrongly said 'wets' in 1 and 'does not wet' in 5, while guessing that metals alone are wetted gets 29. Most of the latter misses are cobalt's. Real growth needn't be in equilibrium, and no nitride or carbide was among those pairs. On twelve of their own faces, metals' layers, which should be zero, were within 0.04 eV of it (about 1% of their cohesive energies). The smallest cell can hold a layer that isn't stable. Growing a stack layer by layer can miss a lower one. ", "doubts": ["Some of these results are doubtful; see the notes after them."], "layers'_energies_over_the_bulk_metal_eV": {"layer 1": {"r²SCAN+rVV10": -0.64, "PBEsol": -0.58, "rev-vdW-DF2": -0.55, "RPBE": -0.54}, "layer 2": {"r²SCAN+rVV10": -0.08, "PBEsol": -0.08, "rev-vdW-DF2": -0.09, "RPBE": -0.07}, "layer 3": {"r²SCAN+rVV10": 0.05, "PBEsol": 0.03, "rev-vdW-DF2": 0.03, "RPBE": 0.04}}, "agreement_on_the_sign": {"layer 1": "all 4 methods agree", "layer 2": "all 4 methods agree", "layer 3": "too close to tell, as a value is within 0.04 eV of zero"}, "first_layer's_change_of_the_surface_energy_J_per_m2": {"r²SCAN+rVV10": -1.46, "PBEsol": -1.31, "rev-vdW-DF2": -1.23, "RPBE": -1.2}, "first_layer's_binding_against_free_atoms_eV": {"r²SCAN+rVV10": 7.4, "PBEsol": 8.28, "rev-vdW-DF2": 7.89, "RPBE": 6.93}, "first_layer_buried_under_the_substrate's_top_layer_over_lying_on_it_eV": {"r²SCAN+rVV10": 0.45, "PBEsol": 0.37, "rev-vdW-DF2": 0.34, "RPBE": 0.35}, "free_atom's_unpaired_electrons": {"r²SCAN+rVV10": 5.0, "PBEsol": 5.0, "rev-vdW-DF2": 5.0, "RPBE": 5.0}, "bulk_metal_cohesive_energy_eV": {"r²SCAN+rVV10": 6.76, "PBEsol": 7.7, "rev-vdW-DF2": 7.34, "RPBE": 6.39}, "in_r²SCAN+rVV10": {"surface_cell_ang": [[2.738, 0.0], [1.825, 2.581]], "bulk_metal": "bcc, with a = 3.294 Å", "principal_strains_of_the_layers_percent": {"against its own bcc (110)": [-4.0, -4.0]}, "clean_slab": {"work_function_eV": 4.96}, "with 1 layer": {"neighbours_beneath_from_the_first_layer_up": ["1 W at 2.76 Å, 1 W at 2.77 Å, 1 W at 3.18 Å and 1 W at 3.19 Å, and straight above W at a depth of 4.50 Å"], "bader_charges_from_the_first_layer_up_e": [0.17], "Hirshfeld_moments_from_the_first_layer_up_muB": [0.0], "top_layer's_d_band_centre_within_-10_to_8_eV_of_the_Fermi_level_eV": 0.8, "work_function_eV": 4.71, "atoms_ang": ["W 0.000 0.000 2.000", "W 0.913 1.291 4.236", "W 0.001 0.000 6.476", "W 0.914 1.292 8.711", "W 0.002 0.002 10.947", "W 0.915 1.293 13.186", "W 0.002 0.004 15.415", "W 0.915 1.296 17.644", "Nb 1.828 2.590 19.914"]}, "with 2 layers": {"neighbours_beneath_from_the_first_layer_up": ["2 W at 2.80 Å and 2 W at 3.22 Å, and straight above W at a depth of 4.54 Å", "2 Nb at 2.88 Å and 2 Nb at 3.28 Å, and straight above W at a depth of 4.72 Å"], "bader_charges_from_the_first_layer_up_e": [0.33, -0.11], "Hirshfeld_moments_from_the_first_layer_up_muB": [0.0, 0.0], "top_layer's_d_band_centre_within_-10_to_8_eV_of_the_Fermi_level_eV": 1.01, "work_function_eV": 4.8, "atoms_ang": ["W 0.000 0.000 2.000", "W 0.913 1.291 4.236", "W 0.001 -0.001 6.476", "W 0.915 1.289 8.710", "W 0.004 -0.003 10.949", "W 0.918 1.287 13.184", "W 0.006 -0.005 15.417", "W 0.920 1.285 17.639", "Nb 1.834 2.574 19.955", "Nb 2.747 3.864 22.359"]}, "with 3 layers": {"neighbours_beneath_from_the_first_layer_up": ["2 W at 2.81 Å, 1 W at 3.22 Å and 1 W at 3.23 Å, and straight above W at a depth of 4.54 Å", "2 Nb at 2.92 Å and 2 Nb at 3.32 Å, and straight above W at a depth of 4.77 Å", "2 Nb at 2.87 Å and 2 Nb at 3.28 Å, and straight above Nb at a depth of 4.85 Å"], "bader_charges_from_the_first_layer_up_e": [0.25, 0.07, -0.09], "Hirshfeld_moments_from_the_first_layer_up_muB": [0.0, 0.0, 0.0], "top_layer's_d_band_centre_within_-10_to_8_eV_of_the_Fermi_level_eV": 1.02, "work_function_eV": 4.83, "atoms_ang": ["W 0.000 0.000 2.000", "W 0.913 1.291 4.236", "W 0.000 0.000 6.476", "W 0.912 1.291 8.710", "W 0.000 0.000 10.949", "W 0.913 1.291 13.185", "W 0.000 0.000 15.419", "W 0.914 1.291 17.640", "Nb 1.828 2.583 19.963", "Nb 2.743 3.874 22.414", "Nb 3.657 5.165 24.814"]}, "with the buried layer": {"top_atoms_ang": ["W 0.912 1.287 13.181", "W 0.000 -0.004 15.402", "Nb 0.912 1.286 17.735", "W 1.826 2.578 19.999"]}}, "notes_on_the_results": {"doubts": ["The program questioned the state or energy of the free atom in PBEsol (fractionally_occupied_shell) and the free atom in rev-vdW-DF2 (fractionally_occupied_shell)."]}, "run_times": ["r²SCAN+rVV10 relaxation of a bulk metal in the DFT code, 2 runs (1 atoms): 9 to 10 s each on 8 vCPUs (AMD EPYC).", "r²SCAN+rVV10 relaxation of a clean slab (8 atoms): 81 s on 16 vCPUs (AMD EPYC).", "r²SCAN+rVV10 relaxation of whole layers, with the search for lower states, in the DFT code, 8 runs (9 to 11 atoms): 226 to 390 s each on 8 vCPUs (AMD EPYC).", "r²SCAN+rVV10 relaxation of whole layers from a shifted start, with no symmetry, in the DFT code, 4 runs (9 to 11 atoms): 59 to 114 s each on 8 vCPUs (AMD EPYC).", "PBEsol relaxation of a bulk metal in the DFT code, 2 runs (1 atoms): 8 s each on 8 vCPUs (AMD EPYC).", "PBEsol relaxation of a clean slab (8 atoms): 12 s on 16 vCPUs (AMD EPYC).", "PBEsol relaxation of whole layers, with the search for lower states, in the DFT code, 4 runs (9 to 11 atoms): 110 to 174 s each on 8 vCPUs (AMD EPYC).", "PBEsol relaxation of whole layers from a shifted start, with no symmetry, in the DFT code, 4 runs (9 to 11 atoms): 42 to 75 s each on 8 vCPUs (AMD EPYC).", "rev-vdW-DF2 relaxation of a bulk metal in the DFT code, 2 runs (1 atoms): 9 to 12 s each on 8 vCPUs (AMD EPYC).", "rev-vdW-DF2 relaxation of a clean slab (8 atoms): 13 s on 16 vCPUs (AMD EPYC).", "rev-vdW-DF2 relaxation of whole layers, with the search for lower states, in the DFT code, 4 runs (9 to 11 atoms): 106 to 212 s each on 8 vCPUs (AMD EPYC).", "rev-vdW-DF2 relaxation of whole layers from a shifted start, with no symmetry, in the DFT code, 4 runs (9 to 11 atoms): 48 to 87 s each on 8 vCPUs (AMD EPYC).", "RPBE relaxation of a bulk metal in the DFT code, 2 runs (1 atoms): 7 to 8 s each on 8 vCPUs (AMD EPYC).", "RPBE relaxation of a clean slab (8 atoms): 15 s on 16 vCPUs (AMD EPYC).", "RPBE relaxation of whole layers, with the search for lower states, in the DFT code, 4 runs (9 to 11 atoms): 115 to 178 s each on 8 vCPUs (AMD EPYC).", "RPBE relaxation of whole layers from a shifted start, with no symmetry, in the DFT code, 4 runs (9 to 11 atoms): 36 to 69 s each on 8 vCPUs (AMD EPYC).", "r²SCAN+rVV10 single point of a clean slab, with the search for lower states, in the DFT code (8 atoms): 69 s on 16 vCPUs (AMD EPYC).", "r²SCAN+rVV10 states of a free atom in the DFT code (1 atoms): 89 s on 8 vCPUs (AMD EPYC).", "PBEsol single point of a clean slab, with the search for lower states, in the DFT code (8 atoms): 36 s on 16 vCPUs (AMD EPYC).", "PBEsol states of a free atom in the DFT code (1 atoms): 28 s on 8 vCPUs (AMD EPYC).", "rev-vdW-DF2 single point of a clean slab, with the search for lower states, in the DFT code (8 atoms): 37 s on 16 vCPUs (AMD EPYC).", "rev-vdW-DF2 states of a free atom in the DFT code (1 atoms): 267 s on 8 vCPUs (AMD EPYC).", "RPBE single point of a clean slab, with the search for lower states, in the DFT code (8 atoms): 39 s on 16 vCPUs (AMD EPYC).", "RPBE states of a free atom in the DFT code (1 atoms): 17 s on 8 vCPUs (AMD EPYC)."]}